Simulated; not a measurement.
{"formula": "Fr4KBr5", "space_group": "I4/m", "property": "Bader charges", "method": {"name": "r²SCAN+rVV10, with Bader's analysis of the density", "program": "our DFT code", "known_error": "In our tests on over 100 crystals, our DFT code's and VASP's mean charges of an element differed by 0.01 e in the median, and by about 0.3 e at most, in perchlorates, where our DFT code's match a calculation with all the electrons."}, "notes": ["A Bader charge is not an oxidation state: in a salt it's usually smaller, and in an alloy it also counts how the atoms share the space.", "Our own script averages the atoms' charges, and gives any maximum of the density on a bond between two like atoms of a non-metal or metalloid to those atoms.", "The values leave out spin–orbit coupling.", "The remaining notes are on the crystal's structure and ground state.", "Nearly all the compounds of Fr from which the hull is built are copies of like elements' compounds, so a missing competing phase is likelier than usual.", "The gap of a halide in r²SCAN+rVV10 is typically 25 to 35% too narrow, by our tests.", "With spin–orbit coupling a gap in r²SCAN+rVV10 is usually too narrow, so it needn't be nearer the real one than the gap without."], "values": {"mean_charges_e": {"Fr": 0.84, "K": 0.86, "Br": -0.84}, "mean_basin_volumes_Å3": {"Fr": 45.7, "K": 24.3, "Br": 48.7}}, "structure": {"cell": {"a": 11.37, "c": 7.247}, "sites": [["Fr", "8h", 0.1976, 0.4088, 0], ["K", "2a", 0, 0, 0], ["Br", "2b", 0, 0, 0.5], ["Br", "8h", 0.0961, 0.7237, 0]], "relaxed_in": "r²SCAN+rVV10", "starting_structure": "a guess, made by putting other elements into another crystal's structure, with its cell estimated from like compounds, by learned potentials and a fit to DFT's volumes"}, "ground_state": {"method": "r²SCAN+rVV10", "program": "our DFT code", "energy_above_hull_meV_per_atom": 59, "magnetic_order": "none"}, "notes_on_the_results": {"notes": ["The basins leave out 4% of the cell, where the density is under 0.001 electrons per bohr³."]}, "run_times": {"this_property": ["Our DFT code, r²SCAN+rVV10 single point with Bader charges (10 atoms, 96 k-points): 88 s on 4 vCPUs (Intel Xeon)."]}}